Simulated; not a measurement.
{"formula": "La2AuAl6Ge4", "space_group": "R-3m", "property": "plasma frequency and Fermi velocity", "method": {"name": "r²SCAN", "program": "The DFT code and BoltzTraP2 26.3.1", "known_error": "In our tests on 28 metals, its plasma frequencies missed the measured ones by 13% in the median and were mostly too high, most of all in the magnets Fe and FeSn, at 1.7 and 2.6 times the measured."}, "notes": ["BoltzTraP2 interpolated the bands from 612 irreducible k-points. The sums over the Fermi surface are at 300 K, without spin–orbit coupling. The plasma frequency is Drude's, unscreened. All electrons are taken to have one mean free path λ, which isn't calculated. Correlations that make electrons heavier are left out."], "structure": {"cell": {"a": 4.259, "c": 53.244}, "sites": [["La", "6c", 0, 0, 0.4329], ["Au", "3a", 0, 0, 0], ["Al", "6c", 0, 0, 0.0485], ["Al", "6c", 0, 0, 0.1845], ["Al", "6c", 0, 0, 0.3188], ["Ge", "6c", 0, 0, 0.1362], ["Ge", "6c", 0, 0, 0.2693]], "relaxed_in": "r²SCAN", "starting_structure": "a guess, made by putting other elements into another crystal's structure, and relaxing or resizing it with learned potentials"}, "values": {"plasma_frequency_eV": 3.53, "rms_fermi_velocity_1e5_m_per_s": 6.31, "resistivity_times_mean_free_path_1e-16_ohm_m2": 25.9, "lowest_plasma_frequency_eV": 1.46, "highest_plasma_frequency_eV": 4.2, "resistivity_times_mean_free_path_along_best_axis_1e-16_ohm_m2": 18.4, "resistivity_times_mean_free_path_along_worst_axis_1e-16_ohm_m2": 136}, "ground_state": {"method": "r²SCAN", "program": "dft", "energy_above_hull_meV_per_atom": 0, "magnetic_order": "none"}, "notes_on_the_results": {"notes": ["The plasma frequency is 4.20 eV in the ab plane and 1.46 along c, with a root mean square of 3.53. On their own k-mesh, these sums have 0.26 states per eV and atom at the Fermi level.", "The resistivity times λ is 18.4 × 10⁻¹⁶ Ω m² in the ab plane and 136 along c, with a harmonic mean of 25.9."]}, "run_times": {"this_property": ["r²SCAN single point with band energies, 7 runs (13 atoms, 196 k-points): from 5 s (bands at 33 k-points) to 32 s (bands at 320 k-points) on 16 vCPUs (AMD EPYC), summing to 2.7 min.", "BoltzTraP2, band interpolation and Boltzmann transport, 4 runs (13 atoms, 6 bands): from 5 s (33 irreducible k-points) to 6 s (111 irreducible k-points) on 4 vCPUs, summing to 21 s.", "Together these used 45 vCPU-minutes."]}}